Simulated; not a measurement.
{"formula": "La3CuO", "space_group": "Pnma", "property": "Bader charges", "method": {"name": "r²SCAN, with Bader's analysis of the density", "program": "our DFT code", "known_error": "In our tests on over 100 crystals, our DFT code's and VASP's mean charges of an element differed by 0.01 e in the median, and by about 0.3 e at most, in perchlorates, where our DFT code's match a calculation with all the electrons."}, "notes": ["A Bader charge is not an oxidation state: in a salt it's usually smaller, and in an alloy it also counts how the atoms share the space.", "Our own script averages the atoms' charges, and gives any maximum of the density on a bond between two like atoms of a non-metal or metalloid to those atoms.", "Electrons between the atoms, as in an electride, count as an atom's unless the density has a maximum there."], "values": {"mean_charges_e": {"La": 1.04, "Cu": -1.68, "O": -1.45}, "mean_basin_volumes_Å3": {"La": 26.7, "Cu": 28.5, "O": 13.5}}, "structure": {"cell": {"a": 7.235, "b": 10.101, "c": 6.687}, "sites": [["La", "4c", 0.0221, 0.25, 0.1258], ["La", "8d", 0.2025, 0.0562, 0.6948], ["Cu", "4c", 0.419, 0.25, 0.9456], ["O", "4a", 0, 0, 0]], "relaxed_in": "r²SCAN", "starting_structure": "a guess, made by putting other elements into another crystal's structure, and relaxing or resizing it with learned potentials"}, "ground_state": {"method": "r²SCAN", "program": "our DFT code", "energy_above_hull_meV_per_atom": 12, "magnetic_order": "none"}, "run_times": {"this_property": ["Our DFT code, r²SCAN single point with Bader charges (20 atoms, 200 k-points): 34 s on 16 vCPUs (AMD EPYC)."]}}